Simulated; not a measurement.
{"series": "Adsorption of HBr on rutile TiO₂(110)", "what_changes": "how the surface is ended", "about": "These values are gathered from the members' own records, and the series may have further members that aren't given here. A pair of members is compared in the methods that have both. The methods disagree on it if two put it in opposite orders, each by more than any stated margin, and it's otherwise too close to tell if one is within that margin. Signs are counted likewise. A percentage is null where the mean size is within the margin. Agreement between methods doesn't show that they're right.", "quantities": [{"quantity": "adsorption energy, in eV", "methods_and_checks": ["Plane-wave PAW DFT, with one adsorbate in a periodic slab's cell. A learned potential proposed the poses, r²SCAN+rVV10 relaxed the best, and the other functionals took its lowest structure, which they relaxed again on metals and left as it was elsewhere, so another form may be lower in them. Each value is for the lowest structure found in which the adsorbate stays whole, counted from the clean slab and the free adsorbate, and is negative for binding. A member that reacted in every start, or in effect in its lowest structure, is missing. Reactions weren't searched for and no barrier was calculated, so a member with no remark on a lower product may be only metastable too. Members can also differ in their cell, as each one's coverage shows, and unlike surfaces in their slab's thickness and in how fully they're ended."], "members": [{"member": "chlorinated rutile TiO₂(110), with 2.6 terminal Cl and 2.6 bridging Cl per nm²", "note": "0.9 per nm²; Br bonded to the surface's Ti at 2.94 Å, hydrogen-bonded; the search also met a lower product of a reaction, at -1.16 eV in r²SCAN+rVV10; its class is unchecked against measurements", "r²SCAN+rVV10": -0.57, "rev-vdW-DF2": -0.48, "RPBE-D3": -0.43, "HSE06-D3": -0.63, "ωB97M-V": -0.56}, {"member": "fluorinated rutile TiO₂(110), with 5.2 terminal F and 5.2 bridging F per nm²", "note": "0.9 per nm²; hydrogen-bonded; counted from a metastable form of the clean slab; its class is unchecked against measurements", "r²SCAN+rVV10": -0.22, "rev-vdW-DF2": -0.17, "RPBE-D3": -0.21, "HSE06-D3": -0.28, "ωB97M-V": -0.21}], "agreement": {"margin": 0.05, "all methods": {"on_each_member's_sign": {"agree": 2, "disagree": 0}, "on_each_pair's_order": {"agree": 1, "disagree": 0}}, "rev-vdW-DF2 against r²SCAN+rVV10": {"on_each_member's_sign": {"agree": 2, "disagree": 0}, "on_each_pair's_order": {"agree": 1, "disagree": 0}, "mean_difference": 0.07, "mean_absolute_difference_as_percent_of_the_mean_size": 17.7, "mean_absolute_difference_in_changes_between_members_as_percent_of_their_mean_size": 11.4}, "RPBE-D3 against r²SCAN+rVV10": {"on_each_member's_sign": {"agree": 2, "disagree": 0}, "on_each_pair's_order": {"agree": 1, "disagree": 0}, "mean_difference": 0.075, "mean_absolute_difference_as_percent_of_the_mean_size": 19.0, "mean_absolute_difference_in_changes_between_members_as_percent_of_their_mean_size": 37.1}, "HSE06-D3 against r²SCAN+rVV10": {"on_each_member's_sign": {"agree": 2, "disagree": 0}, "on_each_pair's_order": {"agree": 1, "disagree": 0}, "mean_difference": -0.06, "mean_absolute_difference_as_percent_of_the_mean_size": 15.2, "mean_absolute_difference_in_changes_between_members_as_percent_of_their_mean_size": 0.0}, "ωB97M-V against r²SCAN+rVV10": {"on_each_member's_sign": {"agree": 2, "disagree": 0}, "on_each_pair's_order": {"agree": 1, "disagree": 0}, "mean_difference": 0.01, "mean_absolute_difference_as_percent_of_the_mean_size": 2.5, "mean_absolute_difference_in_changes_between_members_as_percent_of_their_mean_size": 0.0}}}]}